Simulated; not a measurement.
{"formula": "Rb2Ra2O3", "space_group": "C2/m", "property": "effective masses", "method": {"name": "r²SCAN+rVV10 without spin–orbit coupling or phonons, as the bare bands' conductivity masses, averaged over each edge's carriers at 300 K", "program": "The DFT code and BoltzTraP2 26.3.1"}, "notes": ["A carrier's mass is the harmonic mean over directions.", "The distance to the next band is the least at one k-point, among the states within 0.1 eV of the edge.", "Spin–orbit coupling on its heavy atoms can change the masses markedly.", "Values are capped at 50 mₑ. A heavier mass is only rough, and the interpolation's noise can make it far too light.", "Coordinates of k are in the reciprocal axes of the conventional cell.", "The remaining notes are on the crystal's structure and ground state.", "Nearly all the compounds of Ra from which the hull is built are copies of like elements' compounds, so a missing competing phase is likelier than usual."], "caution": "Some of these results are doubtful; see the notes after them.", "structure": {"cell": {"a": 13.495, "b": 4.025, "c": 6.976, "beta": 102.81}, "sites": [["Rb", "4i", 0.1483, 0, 0.3657], ["Ra", "4i", 0.3758, 0, 0.1053], ["O", "2a", 0, 0, 0], ["O", "4i", 0.2432, 0, 0.7813]], "relaxed_in": "r²SCAN+rVV10", "starting_structure": "a guess, made by putting other elements into another crystal's structure, with its cell estimated from like compounds, by learned potentials and a fit to DFT's volumes"}, "values": {"electron_mass_mₑ": 0.43, "electron_masses_by_direction_mₑ": {"at 23° from [101]": 0.35, "along b": 0.48, "at 13° from [10−1]": 0.49}, "electron_density_of_states_mass_mₑ": 0.42, "effective_density_of_conduction_states_at_300_K_per_cm3": 6.7e+18, "conduction_bottom_at": "Γ", "distance_to_the_next_conduction_band_eV": 2.53, "hole_mass_mₑ": 2.4, "hole_masses_by_direction_mₑ": {"along b": 1.3, "along a": 2.0, "normal to the ab plane": "over 50"}, "hole_density_of_states_mass_mₑ": 6.3, "effective_density_of_valence_states_at_300_K_per_cm3": 3.9e+20, "valence_top_at": "zone-boundary point k = (0.5, 0.5, −0.5)", "distance_to_the_next_valence_band_eV": 0.0}, "ground_state": {"method": "r²SCAN+rVV10", "program": "dft", "energy_above_hull_meV_per_atom": 34, "magnetic_order": "none"}, "notes_on_the_results": {"notes": ["Holes, whose edge lies at the zone-boundary point k = (0.5, 0.5, −0.5): 1.33 mₑ along b, 2.05 along a and 60 normal to the ab plane, with a harmonic mean of 2.38. Their density-of-states mass, with all bands and valleys, is 6.26 mₑ. At the edge's own wavevector, the next band lies 0.25 eV lower. Among the states within 0.1 eV of the edge, that vertical distance falls to zero.", "The gap of these bands, 0.79 eV, is well under HSE06's with spin–orbit coupling, 1.55, so their edges may be other states than the real ones, or have other shapes.", "The remaining notes are on the crystal's structure and ground state.", "At its size, the gap in r²SCAN+rVV10 is typically 20 to 40% too narrow, by our tests, and can be under half the real one."], "on_the_method": {"known_error": "These bands' gap is far from HSE06's, which our tests don't cover, and a light band's mass can then be off by a factor of two or more."}}, "run_times": {"this_property": ["r²SCAN+rVV10 single point with band energies, 5 runs (7 atoms, 128 k-points): from 7 s (bands at 262 k-points) to 38 s (bands at 320 k-points) on 16 vCPUs, summing to 1.7 min.", "BoltzTraP2, band interpolation and Boltzmann transport (7 atoms, 4 bands, 602 irreducible k-points): 7 s on 4 vCPUs (Intel Xeon).", "Together these used 28 vCPU-minutes."]}}